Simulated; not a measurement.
{"material": "P2₁3 OsSi(100) on I4/mmm Na₂HgO₂(001)", "family": "junctions of semiconductors and insulators", "design": {"substrate": "Na2HgO2", "film": "OsSi", "fit": 1}, "method": "One abrupt interface between two stoichiometric slabs in vacuum, at 0 K, with the film strained to the substrate. Indices are on the axes of each space group's standard setting. Each crystal was relaxed beforehand in r²SCAN+rVV10 in VASP. The learned potential PET-MAD ranked its faces and endings, and with D3 chose the arrangement, and but for magnetic metals and some other magnets set the film's thinning and inner displacements and each slab's far face, which DFT holds as they are. r²SCAN+rVV10 in our DFT code (PAW, 480 eV, dipole correction) relaxed up to 6 Å on each side of the interface, and the same atoms of each slab alone, for up to three pairs of endings. The values are those of the pair with the highest work of separation less the cost of its two cuts, which is the potential's less what the bare slabs gain in DFT. Band edges are those of the unstrained bulk crystals in HSE06, plus any spin–orbit shift from r²SCAN in VASP, lined up by the atoms' potentials in each slab's middle, and followed to the interface along any field there.", "check_against_measurements": {"summary": "The valence offsets were compared with published measurements on 103 pairs, whatever face was measured, and the conduction offsets on 40, many of them derived from measured gaps. They were 0.91 and 0.93 eV off (root mean square). Half of the valence offsets were within 0.38 eV, but 19 missed by over 1 eV, and the worst by 3.9 eV. Sorted afterwards, those with a face that is said to be made neutral by a partly filled plane, or with a warning of a field, did no better than predicting no change, and those with a gap of over 6 eV were about 1.2 eV off. The work and the dipole are unchecked. About a fifth of the library was added after this comparison: most of its magnets, ordered alloys and semimetals, every crystal of over 24 atoms, and those with Pr, Nd or a noble gas.", "properties": {"valence offset": {"bar": "missed, with a mean error in a change of 0.92 eV, against a bar of 0.35 and 1.76 for predicting no change", "least_change_taken_as_resolved": "0.95 eV"}, "conduction offset": {"bar": "missed, with a mean error in a change of 0.70 eV, against a bar of 0.35 and 1.42 for predicting no change", "least_change_taken_as_resolved": "0.95 eV"}}}, "known_limit": "Our DFT code often warns that a k-mesh, which is shifted off Γ, lacks the crystal's symmetry. For 107 bulk crystals with that warning, the HSE06 gaps were within 0.1 eV of VASP's. Its effect on the slabs is untested.", "warnings": ["Nothing tests how far the two crystals would react in time, or whether this interface could be grown. Other faces, endings or oxygen contents can give very different values."], "caution": "Some of these results are doubtful; see the notes after them.", "substrate": {"formula": "Na2HgO2", "space_group": "I4/mmm", "lattice_lengths_A": [3.349, 3.349, 13.312], "face": "(001)", "cells_in_the_ending": 1, "outer_planes_before_relaxing": "Na, O at 0.4 Å, Hg at 2.4 Å", "on_the_relaxed_bare_face": "each element's outermost atom lies at a depth of 0.0 Å for Na, 0.3 Å for O and 2.3 Å for Hg", "hse06_gap_eV": 2.79, "r2scan_rvv10_gap_without_spin_orbit_coupling_eV": 1.97, "spin_orbit_coupling_included": true, "bare_ionisation_energy_eV": 4.48, "bare_electron_affinity_eV": 1.69}, "film": {"formula": "OsSi", "space_group": "P2_13", "lattice_lengths_A": [4.744, 4.744, 4.744], "face": "(100)", "cells_in_the_ending": 1, "outer_planes_before_relaxing": "OsSi, OsSi at 1.1 Å, OsSi at 2.5 Å", "on_the_relaxed_bare_face": "each element's outermost atom lies at a depth of 0.0 Å for Si and 0.1 Å for Os", "note": "The lattice lengths are the unstrained crystal's, and the bare levels the strained film's.", "hse06_gap_eV": 0.79, "r2scan_rvv10_gap_without_spin_orbit_coupling_eV": 0.62, "spin_orbit_coupling_included": true, "bare_ionisation_energy_eV": 4.98, "bare_electron_affinity_eV": 4.19}, "fit": "1 cell of OsSi(100) on 2 of Na₂HgO₂(001), with [001] along [1-10], in 22.4 Å² and 70 atoms; the film is strained by −0.2% and −0.2% in the plane and +0.4% along its normal", "values": {"valence_offset_eV": 0.8, "conduction_offset_eV": -1.19, "work_of_separation_J_per_m2": 1.73, "shortest_distance_across_A": 1.65, "interface_dipole_eV": 1.31, "alignment": "straddling (type I), with the lower conduction edge in OsSi and the higher valence edge in OsSi"}, "standard_errors": {}, "definitions": {"valence_offset_eV": "The film's valence edge less the substrate's.", "conduction_offset_eV": "The film's conduction edge less the substrate's.", "work_of_separation_J_per_m2": "The energy to part the interface into two relaxed slabs, with the film still strained.", "shortest_distance_across_A": "The shortest distance between an atom of the substrate and one of the film.", "interface_dipole_eV": "How far joining raises the film's levels against the substrate's, from where a common vacuum level puts them."}, "search": ["the learned potential PET-MAD, with D3's dispersion, relaxed 32 placings, and has a work of separation of 1.89 J/m² for this one", "Na₂HgO₂ ends, before relaxing and in one cell of its face, in Na, O at 0.4 Å, Hg at 2.4 Å", "OsSi ends, before relaxing and in one cell of its face, in OsSi, OsSi at 1.1 Å, OsSi at 2.5 Å", "OsSi is chiral, and the search may have laid it in either hand"], "other_endings": [], "bonding": "shortest distance across 1.65 Å (Si–O, the film's atom first); contacts within 1.17 times their covalent radii and 0.7 Å of both atoms' shortest: Si–O 4.5 per nm² at 1.65 Å, Os–O 8.9 per nm² at 2.13–2.21 Å, Os–Na 4.5 per nm² at 3.14 Å", "structure": {"cell_A": [[3.349, 3.349, 0.0], [-3.349, 3.349, 0.0], [0.0, 0.0, 56.0]], "symbols": "Na O Hg O Na Na O Hg O Na Na O Hg O Na Na O Hg O Na Na O Hg O Na Na O Hg O Na Os Si Si Os Os Si Si Os Os Si Si Os Os Si Si Os Os Si Si Os Os Si Si Os Os Si Si Os Os Si Si Os Os Si Si Os Os Si Si Os", "substrate_atoms": 30, "positions_from_the_learned_potential_A": [[-1.67, 5.02, 6.92], [-3.34, 3.35, 7.24], [-3.34, 3.35, 9.23], [3.35, 3.35, 11.21], [1.67, 1.67, 11.58], [0.0, 0.0, 13.5], [1.67, 1.67, 13.87], [1.67, 1.67, 15.87], [1.67, 1.67, 17.86], [0.0, 0.0, 18.23], [1.67, 1.67, 20.22], [0.0, 0.02, 20.84], [-3.34, 3.34, 22.81], [-0.05, 6.43, 24.9], [-1.69, 4.89, 24.65], [-1.67, 1.67, 6.92], [0.01, 3.35, 7.24], [0.01, 3.35, 9.23], [-0.0, 3.35, 11.21], [-1.67, 1.67, 11.58], [0.0, 3.35, 13.5], [1.67, 5.02, 13.87], [-1.67, 1.67, 15.87], [-1.67, 1.67, 17.86], [0.0, 3.35, 18.23], [1.67, 5.03, 20.22], [-0.01, 3.34, 20.4], [0.02, 3.4, 22.5], [-0.17, 2.29, 25.78], [1.3, 4.54, 24.98], [-0.76, 4.9, 49.04], [1.56, 3.8, 49.08], [-2.51, 3.27, 48.44], [-0.12, 2.16, 48.2], [0.9, 4.65, 46.87], [1.91, 2.19, 46.81], [-0.78, 2.77, 45.98], [0.04, 0.5, 45.8], [-0.83, 4.7, 44.6], [1.44, 3.85, 44.43], [-2.49, 3.27, 43.62], [0.02, 2.17, 43.43], [0.85, 4.69, 42.24], [1.95, 2.18, 42.05], [-0.82, 2.76, 41.24], [0.02, 0.51, 41.05], [-0.82, 4.69, 39.86], [1.44, 3.85, 39.67], [-2.49, 3.27, 38.86], [0.02, 2.17, 38.66], [0.85, 4.69, 37.48], [1.95, 2.18, 37.29], [-0.82, 2.76, 36.48], [0.02, 0.51, 36.28], [-0.82, 4.69, 35.1], [1.44, 3.85, 34.91], [-2.49, 3.27, 34.1], [0.02, 2.17, 33.9], [0.85, 4.69, 32.72], [1.95, 2.18, 32.53], [-0.82, 2.75, 31.72], [0.02, 0.5, 31.53], [-0.84, 4.69, 30.36], [1.42, 3.86, 30.21], [-2.51, 3.28, 29.31], [0.01, 2.2, 29.21], [0.87, 4.6, 28.05], [2.0, 2.17, 27.78], [-0.89, 3.03, 27.09], [0.22, 0.53, 26.89]], "relaxed_positions_A": [[-1.67, 5.02, 6.92], [-3.34, 3.35, 7.24], [-3.34, 3.35, 9.23], [3.35, 3.35, 11.21], [1.67, 1.67, 11.58], [0.0, 0.0, 13.5], [1.67, 1.67, 13.87], [1.67, 1.67, 15.87], [1.67, 1.67, 17.86], [0.0, 0.0, 18.23], [1.66, 1.67, 20.21], [-0.0, -0.0, 20.84], [-3.34, 3.31, 22.82], [-0.08, 6.43, 24.93], [-1.73, 4.89, 24.66], [-1.67, 1.67, 6.92], [0.01, 3.35, 7.24], [0.01, 3.35, 9.23], [-0.0, 3.35, 11.21], [-1.67, 1.67, 11.58], [0.0, 3.35, 13.5], [1.67, 5.02, 13.87], [-1.67, 1.67, 15.87], [-1.67, 1.67, 17.86], [0.0, 3.35, 18.23], [1.68, 5.02, 20.22], [-0.01, 3.33, 20.41], [-0.0, 3.43, 22.5], [-0.16, 2.3, 25.84], [1.33, 4.57, 24.98], [-0.75, 4.91, 49.13], [1.57, 3.81, 49.16], [-2.5, 3.28, 48.52], [-0.11, 2.17, 48.28], [0.91, 4.66, 46.95], [1.92, 2.2, 46.89], [-0.77, 2.77, 46.06], [0.05, 0.51, 45.88], [-0.82, 4.71, 44.68], [1.45, 3.86, 44.51], [-2.48, 3.28, 43.7], [0.03, 2.18, 43.51], [0.86, 4.7, 42.32], [1.96, 2.19, 42.13], [-0.81, 2.77, 41.32], [0.02, 0.51, 41.13], [-0.81, 4.7, 39.94], [1.45, 3.86, 39.75], [-2.48, 3.28, 38.94], [0.03, 2.18, 38.74], [0.86, 4.7, 37.56], [1.96, 2.19, 37.37], [-0.81, 2.77, 36.56], [0.02, 0.51, 36.36], [-0.81, 4.7, 35.18], [1.45, 3.86, 34.99], [-2.48, 3.28, 34.18], [0.03, 2.18, 33.98], [0.86, 4.7, 32.8], [1.96, 2.19, 32.61], [-0.82, 2.77, 31.78], [0.03, 0.51, 31.6], [-0.83, 4.71, 30.44], [1.43, 3.88, 30.27], [-2.48, 3.28, 29.37], [0.01, 2.2, 29.26], [0.87, 4.61, 28.09], [2.0, 2.16, 27.82], [-0.91, 3.01, 27.13], [0.24, 0.54, 26.96]], "largest_force_eV_per_A": 0.047}, "notes_on_the_results": {"warnings": ["Alone, the slab of OsSi has states deep in its gap, as a face that isn't fully reconstructed does. Its bare levels, the dipole and the work may therefore be far from a real surface's, and so may the line-up where the crystals hardly bond.", "The joined cell has next to no gap in r²SCAN, so the offsets depend on how the states there are filled.", "The joined cell has rearranged, moving an atom of O in Na₂HgO₂ by 1.7 Å, and another search could end elsewhere.", "The crystals have begun to react or mix, and the values include that. These atoms have lost at least half of their shortest bonds to their own crystal, and are bonded to the other: 1 O of Na₂HgO₂ (from Hg to Si)."]}, "run_times": ["structure search with the learned potential PET-MAD and D3 (70 atoms): 103 s on 16 vCPUs (Intel Xeon).", "r²SCAN+rVV10 potentials and edges of a bulk crystal in our DFT code, 2 runs (5 to 8 atoms): 4 to 5 s each on 16 vCPUs (AMD EPYC).", "HSE06 band edges of a bulk crystal in our DFT code, 2 runs (5 to 8 atoms): 7 s each on 16 vCPUs (AMD EPYC).", "r²SCAN+rVV10 relaxation of a slab in our DFT code, 3 runs (30 to 70 atoms): 25 to 148 s each on 16 vCPUs (AMD EPYC).", "r²SCAN+rVV10 single point of a slab in our DFT code, 3 runs (30 to 70 atoms): 62 to 117 s each on 16 vCPUs (AMD EPYC)."]}